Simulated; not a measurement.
{"formula": "Ti6PdGe2", "space_group": "P-62m", "property": "Bader charges", "method": {"name": "r²SCAN, with Bader's analysis of the density", "program": "our DFT code", "known_error": "In our tests on over 100 crystals, our DFT code's and VASP's mean charges of an element differed by 0.01 e in the median, and by about 0.3 e at most, in perchlorates, where our DFT code's match a calculation with all the electrons."}, "notes": ["Sites are numbered by element in the order of the structure's list, and are given only where an element's atoms differ by 0.05 e or more.", "A Bader charge is not an oxidation state: in a salt it's usually smaller, and in an alloy it also counts how the atoms share the space.", "Our own script averages the atoms' charges, and gives any maximum of the density on a bond between two like atoms of a non-metal or metalloid to those atoms.", "Electrons between the atoms, as in an electride, count as an atom's unless the density has a maximum there.", "The remaining notes are on the crystal's structure and ground state.", "r²SCAN can give a metal moments that are too large, or that the real one lacks, and can choose the wrong order."], "structure": {"cell": {"a": 7.191, "c": 3.306}, "sites": [["Ti", "3f", 0.4082, 0, 0], ["Ti", "3g", 0.7321, 0, 0.5], ["Pd", "1a", 0, 0, 0], ["Ge", "2d", "1/3", "2/3", 0.5]], "relaxed_in": "r²SCAN", "starting_structure": "a guess, made by putting other elements into a structure that a learned potential had relaxed, and scaling its cell"}, "values": {"mean_charges_e": {"Ti": 1.03, "Pd": -2.35, "Ge": -1.92}, "charges_of_unlike_sites_e": {"Ti1": 1.0, "Ti2": 1.07}, "mean_basin_volumes_Å3": {"Ti": 12.5, "Pd": 24.9, "Ge": 24.1}}, "ground_state": {"method": "r²SCAN", "program": "our DFT code", "energy_above_hull_meV_per_atom": 69, "magnetic_order": "antiferromagnetic"}, "run_times": {"this_property": ["Our DFT code, r²SCAN single point with Bader charges (18 atoms, 512 k-points, spin-polarised): 2.0 min on 16 vCPUs (AMD EPYC)."]}}